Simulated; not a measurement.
{"formula": "Sr2Ge2S5", "space_group": "P2_1/c", "property": "Bader charges", "method": {"name": "r²SCAN, with Bader's analysis of the density", "program": "our DFT code", "known_error": "In our tests on over 100 crystals, our DFT code's and VASP's mean charges of an element differed by 0.01 e in the median, and by about 0.3 e at most, in perchlorates, where our DFT code's match a calculation with all the electrons."}, "notes": ["Sites are numbered by element in the order of the structure's list, and are given only where an element's atoms differ by 0.05 e or more.", "A Bader charge is not an oxidation state: in a salt it's usually smaller, and in an alloy it also counts how the atoms share the space.", "Our own script averages the atoms' charges, and gives any maximum of the density on a bond between two like atoms of a non-metal or metalloid to those atoms.", "The remaining notes are on the crystal's structure and ground state.", "The gap in r²SCAN is typically 20 to 30% too narrow, by our tests."], "structure": {"cell": {"a": 8.154, "b": 11.908, "c": 11.674, "beta": 130.03}, "sites": [["Sr", "4e", 0.0016, 0.1642, 0.4575], ["Sr", "4e", 0.4781, 0.6974, 0.5269], ["Ge", "4e", 0.1528, 0.0521, 0.16], ["Ge", "4e", 0.4812, 0.018, 0.6884], ["S", "4e", 0.0541, 0.2018, 0.2112], ["S", "4e", 0.0903, 0.0882, 0.9401], ["S", "4e", 0.2554, 0.5557, 0.9655], ["S", "4e", 0.3328, 0.512, 0.2916], ["S", "4e", 0.4907, 0.7054, 0.7985]], "relaxed_in": "r²SCAN", "starting_structure": "a guess, made by putting other elements into another crystal's structure, and relaxing or resizing it with learned potentials"}, "values": {"mean_charges_e": {"Sr": 1.58, "Ge": 1.08, "S": -1.06}, "charges_of_unlike_sites_e": {"Ge1": 1.05, "Ge2": 1.11, "S1": -1.09, "S2": -0.91, "S3": -1.05, "S4": -1.12, "S5": -1.14}, "mean_basin_volumes_Å3": {"Sr": 19.3, "Ge": 14.5, "S": 29.9}}, "ground_state": {"method": "r²SCAN", "program": "our DFT code", "energy_above_hull_meV_per_atom": 0, "magnetic_order": "none"}, "run_times": {"this_property": ["Our DFT code, r²SCAN single point with Bader charges (36 atoms, 48 k-points): 25 s on 16 vCPUs (AMD EPYC)."]}}